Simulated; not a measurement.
{"material": "Fm-3m CrN(100) on F-43m InP(100)", "family": "junctions of semiconductors and insulators", "design": {"substrate": "InP", "film": "CrN", "fit": 1}, "method": "One abrupt interface between two stoichiometric slabs in vacuum, at 0 K, with the film strained to the substrate. Indices are on the axes of each space group's standard setting. Each crystal was relaxed beforehand in r²SCAN+rVV10 in VASP. The learned potential PET-MAD ranked its faces and endings, and with D3 chose the arrangement, and but for magnetic metals and some other magnets set the film's thinning and inner displacements and each slab's far face, which DFT holds as they are. r²SCAN+rVV10 in our DFT code (PAW, 480 eV, dipole correction) relaxed up to 6 Å on each side of the interface, and the same atoms of each slab alone, for up to three pairs of endings. The values are those of the pair with the highest work of separation less the cost of its two cuts, which is the potential's less what the bare slabs gain in DFT. Band edges are those of the unstrained bulk crystals in HSE06, plus any spin–orbit shift from r²SCAN in VASP, lined up by the atoms' potentials in each slab's middle, and followed to the interface along any field there.", "check_against_measurements": {"summary": "The valence offsets were compared with published measurements on 103 pairs, whatever face was measured, and the conduction offsets on 40, many of them derived from measured gaps. They were 0.91 and 0.93 eV off (root mean square). Half of the valence offsets were within 0.38 eV, but 19 missed by over 1 eV, and the worst by 3.9 eV. Sorted afterwards, those with a face that is said to be made neutral by a partly filled plane, or with a warning of a field, did no better than predicting no change, and those with a gap of over 6 eV were about 1.2 eV off. The work and the dipole are unchecked. About a fifth of the library was added after this comparison: most of its magnets, ordered alloys and semimetals, every crystal of over 24 atoms, and those with Pr, Nd or a noble gas.", "properties": {"valence offset": {"bar": "missed, with a mean error in a change of 0.92 eV, against a bar of 0.35 and 1.76 for predicting no change", "least_change_taken_as_resolved": "0.95 eV"}, "conduction offset": {"bar": "missed, with a mean error in a change of 0.70 eV, against a bar of 0.35 and 1.42 for predicting no change", "least_change_taken_as_resolved": "0.95 eV"}}}, "known_limit": "Our DFT code often warns that a k-mesh, which is shifted off Γ, lacks the crystal's symmetry. For 107 bulk crystals with that warning, the HSE06 gaps were within 0.1 eV of VASP's. Its effect on the slabs is untested.", "warnings": ["Real CrN has another antiferromagnetic order than this one.", "HSE06 can miss a magnet's gap by over 1 eV. It makes those of iron(III)'s and chromium(III)'s oxides too wide, and those of manganese(II)'s compounds too narrow.", "Nothing tests how far the two crystals would react in time, or whether this interface could be grown. Other faces, endings or oxygen contents can give very different values."], "caution": "Some of these results are doubtful; see the notes after them.", "substrate": {"formula": "InP", "space_group": "F-43m", "lattice_lengths_A": [5.886, 5.886, 5.886], "face": "(100)", "cells_in_the_ending": 2, "outer_planes_before_relaxing": "In, P₂ at 1.5 Å, In₂ at 2.9 Å", "on_the_relaxed_bare_face": "each element's outermost atom lies at a depth of 0.0 Å for In and 0.3 Å for P", "hse06_gap_eV": 1.38, "r2scan_rvv10_gap_without_spin_orbit_coupling_eV": 1.06, "spin_orbit_coupling_included": true, "bare_ionisation_energy_eV": 5.14, "bare_electron_affinity_eV": 3.76}, "film": {"formula": "CrN", "space_group": "Fm-3m", "lattice_lengths_A": [4.15, 4.15, 4.15], "face": "(100)", "cells_in_the_ending": 1, "outer_planes_before_relaxing": "Cr₂N₂, Cr₂N₂ at 2.1 Å", "on_the_relaxed_bare_face": "each element's outermost atom lies at a depth of 0.0 Å for N and 0.1 Å for Cr", "space_group_note": "The group is that without the spins. The cell was relaxed in a magnetic order of lower symmetry.", "note": "The lattice lengths are the unstrained crystal's, and the bare levels the strained film's.", "hse06_gap_eV": 1.62, "r2scan_rvv10_gap_without_spin_orbit_coupling_eV": 0.29, "spin_orbit_coupling_included": false, "bare_ionisation_energy_eV": 4.94, "bare_electron_affinity_eV": 3.32}, "fit": "2 cells of CrN(100) on 2 of InP(100), with [011] along [001], in 34.6 Å² and 120 atoms; the film is strained by +2.1% and −1.4% in the plane and −0.4% along its normal", "values": {"valence_offset_eV": -0.04, "conduction_offset_eV": 0.19, "work_of_separation_J_per_m2": 1.18, "shortest_distance_across_A": 2.23, "interface_dipole_eV": -0.24, "alignment": "between types I and II, as the two valence edges are nearly level"}, "standard_errors": {}, "definitions": {"valence_offset_eV": "The film's valence edge less the substrate's.", "conduction_offset_eV": "The film's conduction edge less the substrate's.", "work_of_separation_J_per_m2": "The energy to part the interface into two relaxed slabs, with the film still strained.", "shortest_distance_across_A": "The shortest distance between an atom of the substrate and one of the film.", "interface_dipole_eV": "How far joining raises the film's levels against the substrate's, from where a common vacuum level puts them."}, "search": ["the learned potential PET-MAD, with D3's dispersion, relaxed 32 placings of 2 pairs of endings, and has a work of separation of 0.82 J/m² for this one", "InP(100) is made neutral by a partly filled outer plane, and ends, before relaxing and in 2 cells of its face, in In, P₂ at 1.5 Å, In₂ at 2.9 Å", "CrN ends, before relaxing and in one cell of its face, in Cr₂N₂, Cr₂N₂ at 2.1 Å", "the potential has no spin, and was given Al in place of Cr", "in the search, magnetic CrN kept its bulk's structure throughout"], "other_endings": ["in the same DFT with InP ending in P, In₂ at 1.5 Å, P₂ at 2.9 Å, which ranks 0.08 J/m² behind: valence offset −0.48 eV, conduction offset −0.24 eV, dipole −2.12 eV and work of separation 1.44 J/m², with a bare ionisation energy of 6.58 eV for InP and N–P nearest across (its joined cell's furthest atom, of P, moved 0.50 Å; less sure, for a field in a slab, next to no gap in the joined cell and states deep in a bare slab's gap)"], "bonding": "shortest distance across 2.23 Å (N–In, the film's atom first); contacts within 1.17 times their covalent radii and 0.7 Å of both atoms' shortest: N–In 2.9 per nm² at 2.23 Å, Cr–P 5.8 per nm² at 2.63 Å", "magnetism": ["bulk CrN is antiferromagnetic, with 2.8 µB on Cr, which came lowest from 3 collinear starts in VASP's r²SCAN before it was relaxed, by 23 meV for each magnetic atom; longer and non-collinear orders weren't tried, and the real crystal's may differ", "in our DFT code's spheres, which differ from VASP's, its magnetic atoms nearest the interface have 2.3 to 2.4 µB on Cr, against 2.3 µB on Cr at the bare face; inside the slab they have 2.3 to 2.4 µB on Cr", "CrN's cells are counted as magnetic ones, and its slab's moments needn't cancel", "with spins started as in the bulk, the joined cell has 0.1 µB, and its parts 0.0"], "moments_of_the_structures_atoms_bohr_magnetons": [0.0, 0.0, 0.0, -0.0, -0.0, 0.0, 0.0, -0.0, -0.0, 0.0, 0.0, -0.0, 0.0, -0.0, 0.0, 0.0, -0.0, 0.0, 0.0, 0.0, 0.0, -0.0, 0.0, 0.0, 0.0, 0.0, 0.0, 0.0, 0.0, -0.03, 0.03, 0.0, 2.42, -0.0, -2.42, 0.0, 2.35, 0.04, -2.35, -0.04, 2.37, -0.0, -2.37, 0.0, 2.36, -0.0, -2.36, 0.0, 2.36, 0.0, -2.36, -0.0, 2.36, -0.0, -2.36, -0.0, 2.37, 0.0, -2.36, -0.0, 2.35, 0.0, -2.34, -0.0, 2.37, 0.0, -2.35, -0.0, 2.27, -0.04, -2.29, 0.01, 2.36, 0.0, -2.26, -0.01, 2.42, -0.0, -2.42, 0.0, 2.35, 0.04, -2.35, -0.04, 2.37, -0.0, -2.37, 0.0, 2.36, -0.0, -2.36, 0.0, 2.36, 0.0, -2.36, -0.0, 2.36, 0.0, -2.36, -0.0, 2.36, -0.0, -2.37, -0.0, 2.37, 0.0, -2.36, -0.0, 2.35, 0.0, -2.37, 0.01, 2.3, -0.01, -2.33, 0.04, 2.28, 0.0, -2.36, -0.01], "structure": {"cell_A": [[4.162, 4.162, 0.0], [-4.162, 4.162, 0.0], [0.0, 0.0, 57.6]], "symbols": "In P P In In P P In In P P In In P P In In P P In In P P In In P P In In P P In Cr N Cr N Cr N Cr N Cr N Cr N Cr N Cr N Cr N Cr N Cr N Cr N Cr N Cr N Cr N Cr N Cr N Cr N Cr N Cr N Cr N Cr N Cr N Cr N Cr N Cr N Cr N Cr N Cr N Cr N Cr N Cr N Cr N Cr N Cr N Cr N Cr N Cr N Cr N Cr N Cr N Cr N Cr N Cr N", "substrate_atoms": 32, "positions_from_the_learned_potential_A": [[-0.0, 0.0, 6.58], [0.0, 5.95, 6.78], [0.0, 2.39, 6.78], [-2.08, 6.24, 8.34], [2.08, 6.24, 8.34], [-2.09, 4.16, 9.83], [2.09, 4.16, 9.83], [-0.0, 0.0, 11.29], [0.0, 4.16, 11.29], [-0.0, 6.24, 12.76], [0.0, 2.08, 12.76], [2.08, 2.08, 14.23], [-2.08, 2.08, 14.23], [-2.08, 4.16, 15.7], [2.08, 4.16, 15.7], [-0.0, 0.0, 17.18], [0.0, 4.16, 17.18], [-0.0, 6.24, 18.65], [0.0, 2.08, 18.65], [2.08, 2.08, 20.12], [-2.08, 2.08, 20.12], [-2.08, 4.16, 21.59], [2.08, 4.16, 21.59], [-0.0, 0.0, 23.06], [0.0, 4.16, 23.06], [0.0, 6.23, 24.53], [0.0, 2.09, 24.52], [-2.08, 6.25, 26.01], [-2.08, 2.08, 26.01], [-2.37, 4.16, 27.53], [2.38, 4.16, 27.54], [0.0, 4.15, 27.97], [1.35, 4.91, 51.02], [-0.73, 0.74, 51.02], [-0.73, 6.99, 51.02], [-2.81, 2.82, 51.02], [-0.65, 0.67, 48.96], [-0.65, 6.91, 48.96], [-2.73, 2.75, 48.96], [1.43, 4.83, 48.96], [-0.58, 6.84, 46.89], [-2.66, 2.67, 46.89], [1.5, 4.76, 46.89], [-0.58, 0.59, 46.89], [-2.58, 2.6, 44.83], [1.58, 4.68, 44.83], [-0.5, 0.52, 44.83], [-0.5, 6.76, 44.83], [1.65, 4.6, 42.76], [-0.43, 0.44, 42.76], [-0.43, 6.69, 42.76], [-2.51, 2.52, 42.76], [-0.35, 0.37, 40.7], [-0.35, 6.61, 40.7], [-2.43, 2.45, 40.7], [1.73, 4.53, 40.7], [-0.28, 6.53, 38.63], [-2.36, 2.37, 38.63], [1.8, 4.45, 38.63], [-0.28, 0.29, 38.63], [-2.28, 2.3, 36.57], [1.88, 4.38, 36.57], [-0.2, 0.22, 36.57], [-0.2, 6.46, 36.57], [1.95, 4.3, 34.51], [-0.13, 0.14, 34.51], [-0.13, 6.38, 34.51], [-2.21, 2.22, 34.51], [-0.05, 0.07, 32.44], [-0.05, 6.31, 32.44], [-2.13, 2.15, 32.44], [2.03, 4.23, 32.44], [-2.06, 4.15, 30.38], [-2.06, 2.07, 30.38], [0.02, 2.07, 30.38], [-4.14, 4.15, 30.38], [-0.73, 2.82, 51.02], [1.35, 2.82, 51.02], [-2.81, 4.91, 51.02], [-0.73, 4.91, 51.02], [1.43, 2.75, 48.96], [-2.73, 4.83, 48.96], [-0.65, 4.83, 48.96], [-0.65, 2.75, 48.96], [-2.66, 4.76, 46.89], [-0.58, 4.76, 46.89], [-0.58, 2.67, 46.89], [1.5, 2.67, 46.89], [-0.5, 4.68, 44.83], [-0.5, 2.6, 44.83], [1.58, 2.6, 44.83], [-2.58, 4.68, 44.83], [-0.43, 2.52, 42.76], [1.65, 2.52, 42.76], [-2.51, 4.6, 42.76], [-0.43, 4.6, 42.76], [1.73, 2.45, 40.7], [-2.43, 4.53, 40.7], [-0.35, 4.53, 40.7], [-0.35, 2.45, 40.7], [-2.36, 4.45, 38.63], [-0.28, 4.45, 38.63], [-0.28, 2.37, 38.63], [1.8, 2.37, 38.63], [-0.2, 4.38, 36.57], [-0.2, 2.3, 36.57], [1.88, 2.3, 36.57], [-2.28, 4.38, 36.57], [-0.13, 2.22, 34.51], [1.95, 2.22, 34.51], [-2.21, 4.3, 34.51], [-0.13, 4.3, 34.51], [2.03, 2.15, 32.44], [-2.13, 4.23, 32.44], [-0.05, 4.23, 32.44], [-0.05, 2.15, 32.44], [0.02, 6.23, 30.38], [0.02, 4.15, 30.38], [2.11, 4.15, 30.38], [-2.06, 6.23, 30.38]], "relaxed_positions_A": [[-0.0, 0.0, 6.58], [0.0, 5.95, 6.78], [0.0, 2.39, 6.78], [-2.08, 6.24, 8.34], [2.08, 6.24, 8.34], [-2.09, 4.16, 9.83], [2.09, 4.16, 9.83], [0.0, 0.0, 11.29], [0.0, 4.16, 11.29], [0.0, 6.24, 12.76], [0.0, 2.08, 12.76], [2.08, 2.08, 14.23], [-2.08, 2.08, 14.23], [-2.08, 4.16, 15.7], [2.08, 4.16, 15.7], [0.0, 0.0, 17.18], [0.0, 4.16, 17.18], [0.0, 6.24, 18.65], [0.0, 2.08, 18.65], [2.08, 2.08, 20.12], [-2.08, 2.08, 20.12], [-2.08, 4.16, 21.59], [2.08, 4.16, 21.59], [0.0, 0.0, 23.06], [0.0, 4.16, 23.06], [0.0, 6.23, 24.54], [-0.0, 2.1, 24.54], [-2.08, 6.25, 26.03], [-2.08, 2.09, 26.03], [-2.4, 4.17, 27.54], [2.4, 4.17, 27.54], [-0.0, 4.19, 27.96], [1.36, 4.89, 50.87], [-0.73, 0.73, 50.87], [-0.73, 6.97, 50.87], [-2.81, 2.81, 50.87], [-0.65, 0.66, 48.81], [-0.65, 6.9, 48.81], [-2.73, 2.74, 48.81], [1.43, 4.82, 48.81], [-0.57, 6.82, 46.74], [-2.66, 2.66, 46.74], [1.51, 4.74, 46.74], [-0.57, 0.58, 46.74], [-2.58, 2.59, 44.68], [1.58, 4.67, 44.68], [-0.5, 0.51, 44.68], [-0.5, 6.75, 44.68], [1.66, 4.59, 42.61], [-0.42, 0.43, 42.61], [-0.42, 6.67, 42.61], [-2.5, 2.51, 42.61], [-0.35, 0.35, 40.55], [-0.35, 6.6, 40.55], [-2.43, 2.44, 40.55], [1.73, 4.52, 40.55], [-0.27, 6.52, 38.48], [-2.35, 2.36, 38.48], [1.81, 4.44, 38.48], [-0.27, 0.28, 38.48], [-2.28, 2.28, 36.42], [1.88, 4.37, 36.42], [-0.2, 0.2, 36.42], [-0.2, 6.45, 36.42], [1.95, 4.3, 34.34], [-0.13, 0.13, 34.38], [-0.12, 6.37, 34.37], [-2.21, 2.21, 34.37], [-0.04, 0.05, 32.31], [-0.07, 6.31, 32.27], [-2.13, 2.13, 32.27], [2.02, 4.22, 32.26], [-2.13, 4.17, 30.15], [-2.06, 2.07, 30.26], [0.03, 2.01, 30.32], [-4.15, 4.15, 30.31], [-0.73, 2.81, 50.87], [1.36, 2.81, 50.87], [-2.81, 4.89, 50.87], [-0.73, 4.89, 50.87], [1.43, 2.74, 48.81], [-2.73, 4.82, 48.81], [-0.65, 4.82, 48.81], [-0.65, 2.74, 48.81], [-2.66, 4.74, 46.74], [-0.57, 4.74, 46.74], [-0.57, 2.66, 46.74], [1.51, 2.66, 46.74], [-0.5, 4.67, 44.68], [-0.5, 2.59, 44.68], [1.58, 2.59, 44.68], [-2.58, 4.67, 44.68], [-0.42, 2.51, 42.61], [1.66, 2.51, 42.61], [-2.5, 4.59, 42.61], [-0.42, 4.59, 42.61], [1.73, 2.44, 40.55], [-2.43, 4.52, 40.55], [-0.35, 4.52, 40.55], [-0.35, 2.44, 40.55], [-2.35, 4.44, 38.48], [-0.27, 4.44, 38.48], [-0.27, 2.36, 38.48], [1.81, 2.36, 38.48], [-0.2, 4.37, 36.42], [-0.2, 2.28, 36.42], [1.88, 2.28, 36.42], [-2.28, 4.37, 36.42], [-0.13, 2.21, 34.37], [1.96, 2.21, 34.37], [-2.21, 4.3, 34.34], [-0.13, 4.29, 34.34], [2.03, 2.13, 32.28], [-2.13, 4.22, 32.27], [-0.05, 4.21, 32.27], [-0.06, 2.16, 32.27], [0.0, 6.28, 30.31], [0.01, 4.15, 30.19], [2.15, 4.14, 30.16], [-2.06, 6.23, 30.25]], "largest_force_eV_per_A": 0.055}, "notes_on_the_results": {"warnings": ["InP's bare levels, and so the dipole, are those of its partly filled plane, and may be far from a real surface's. So may the line-up, where the crystals hardly bond.", "The joined cell has next to no gap in r²SCAN, so the offsets depend on how the states there are filled."]}, "run_times": ["structure search with the learned potential PET-MAD and D3 (120 atoms): 219 s on 16 vCPUs (AMD EPYC).", "r²SCAN+rVV10 potentials and edges of a bulk crystal in our DFT code, 2 runs (2 to 4 atoms): 5 to 13 s each on 16 vCPUs (AMD EPYC, Intel Xeon).", "HSE06 band edges of a bulk crystal in our DFT code, 2 runs (2 to 4 atoms): 19 to 26 s each on 16 vCPUs (Intel Xeon).", "r²SCAN+rVV10 relaxation of a slab in our DFT code, 5 runs (32 to 120 atoms): 45 to 3,394 s each on 16 vCPUs (AMD EPYC, Intel Xeon).", "r²SCAN+rVV10 single point of a slab in our DFT code, 5 runs (32 to 120 atoms): 14 to 561 s each on 16 vCPUs (AMD EPYC, Intel Xeon)."]}